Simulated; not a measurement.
{"series": "Wet etching of SiH₂(SiH₃)–SiH₃ by HF₂⁻", "what_changes": "the number of explicit waters", "about": "These values are gathered from the members' own records, and the series may have further members that aren't given here. A pair of members is compared in the methods that have both. The methods disagree on it if two put it in opposite orders, each by more than any stated margin, and it's otherwise too close to tell if one is within that margin. Signs are counted likewise. A percentage is null where the mean size is within the margin. Agreement between methods doesn't show that they're right.", "quantities": [{"quantity": "the free-energy barrier at 25 °C, in kJ/mol, as the largest rise from the separate reactants, their complex or an intermediate", "methods_and_checks": ["Each cluster is a free molecule, whose name gives the bond that breaks after a dash, or as atoms 1 and 2 of its SMILES, and one step's rate isn't a film's etch rate. The functionals' values are def2-TZVPD single points by PySCF 2.15.1, in SMD water unless another continuum is named, on B3LYP-D4's structures, which a learned potential proposed, and with B3LYP-D4's vibrations. Any CCSD(T) is Psi4 1.11's DLPNO, with MP2's correction to the basis limit and ωB97M-V's solvation. The separate reactants are the cluster alone, and the etchant with its waters, each at 1 mol/L but for water, which is pure. Every method's barrier is along the path whose top is the lowest found by ωB97M-V, though it may start from a minimum beside that path, and every method's highest free energy is on that same path, which needn't be the lowest by the other methods. These calculations missed their check against measurements. ωB97M-V's barriers are 13 kJ/mol (17%) off on average for molecules in water, and order 49 of 53 clearly different pairs rightly, but its differences are about as far off as the measured ones are large. Against films' etch rates it's 27 kJ/mol (30%) off for Si, Ge and their compounds, and 44 (54%) too low for metals' oxides. It orders only 24 of 35 clear pairs of films rightly, and wrongly makes nitride faster than silica in dilute HF, and Ge slower than Si in H₂O₂.", {"for": ["no further water molecules", "1 further water molecule"], "about": "The continuum alone hydrates a small ion too weakly, so with few waters the separate reactants lie too high, by tens of kJ/mol where there are none, and the levels above them are too low. The barrier can still be much higher, with so little water to carry a proton or hydrate the group that leaves."}], "members": [{"member": "no further water molecules", "note": "Associative.", "ωB97M-V": 73.6, "PBE0-D3(BJ)": 83.4, "r²SCAN-D4": 76.0, "LC-ωPBE-D3(BJ)": 95.6, "CCSD(T)": 82.7, "ωB97M-V in C-PCM": 75.1}, {"member": "1 further water molecule", "note": "Associative.", "ωB97M-V": 109.0, "PBE0-D3(BJ)": 115.1, "r²SCAN-D4": 101.7, "LC-ωPBE-D3(BJ)": 125.0, "CCSD(T)": 122.7, "ωB97M-V in C-PCM": 105.7}, {"member": "2 further water molecules", "note": "Associative.", "ωB97M-V": 105.5, "PBE0-D3(BJ)": 115.6, "r²SCAN-D4": 104.2, "LC-ωPBE-D3(BJ)": 126.2, "CCSD(T)": 124.3, "ωB97M-V in C-PCM": 105.3}, {"member": "3 further water molecules", "note": "Associative. Its record lists a doubt.", "ωB97M-V": 114.3, "PBE0-D3(BJ)": 123.4, "r²SCAN-D4": 115.2, "LC-ωPBE-D3(BJ)": 137.8, "CCSD(T)": 131.1, "ωB97M-V in C-PCM": 109.8}, {"member": "4 further water molecules", "note": "Associative.", "ωB97M-V": 112.7, "PBE0-D3(BJ)": 115.4, "r²SCAN-D4": 105.2, "LC-ωPBE-D3(BJ)": 126.0, "CCSD(T)": 131.9, "ωB97M-V in C-PCM": 112.4}, {"member": "6 further water molecules", "note": "Associative. Its record lists a doubt.", "ωB97M-V": 111.5, "PBE0-D3(BJ)": 118.3, "r²SCAN-D4": 119.6, "LC-ωPBE-D3(BJ)": 128.3, "ωB97M-V in C-PCM": 112.4}], "agreement": {"margin": 4.0, "all methods": {"on_each_member's_sign": {"agree": 6, "disagree": 0}, "on_each_pair's_order": {"agree": 7, "disagree": 1, "too_close_to_tell": 7}}, "PBE0-D3(BJ) against ωB97M-V": {"on_each_member's_sign": {"agree": 6, "disagree": 0}, "on_each_pair's_order": {"agree": 7, "disagree": 0, "too_close_to_tell": 8}, "mean_difference": 7.43, "mean_absolute_difference_as_percent_of_the_mean_size": 7.1, "mean_absolute_difference_in_changes_between_members_as_percent_of_their_mean_size": 22.1}, "r²SCAN-D4 against ωB97M-V": {"on_each_member's_sign": {"agree": 6, "disagree": 0}, "on_each_pair's_order": {"agree": 8, "disagree": 0, "too_close_to_tell": 7}, "mean_difference": -0.783, "mean_absolute_difference_as_percent_of_the_mean_size": 4.4, "mean_absolute_difference_in_changes_between_members_as_percent_of_their_mean_size": 48.0}, "LC-ωPBE-D3(BJ) against ωB97M-V": {"on_each_member's_sign": {"agree": 6, "disagree": 0}, "on_each_pair's_order": {"agree": 7, "disagree": 0, "too_close_to_tell": 8}, "mean_difference": 18.7, "mean_absolute_difference_as_percent_of_the_mean_size": 17.9, "mean_absolute_difference_in_changes_between_members_as_percent_of_their_mean_size": 32.0}, "ωB97M-V in C-PCM against ωB97M-V": {"on_each_member's_sign": {"agree": 6, "disagree": 0}, "on_each_pair's_order": {"agree": 9, "disagree": 0, "too_close_to_tell": 6}, "mean_difference": -0.983, "mean_absolute_difference_as_percent_of_the_mean_size": 1.7, "mean_absolute_difference_in_changes_between_members_as_percent_of_their_mean_size": 18.8}, "CCSD(T) against ωB97M-V": {"on_each_member's_sign": {"agree": 5, "disagree": 0}, "on_each_pair's_order": {"agree": 7, "disagree": 0, "too_close_to_tell": 3}, "mean_difference": 15.5, "mean_absolute_difference_as_percent_of_the_mean_size": 15.1, "mean_absolute_difference_in_changes_between_members_as_percent_of_their_mean_size": 28.6}}}, {"quantity": "the path's highest free energy above the separate reactants at 25 °C, in kJ/mol", "methods_and_checks": ["Each cluster is a free molecule, whose name gives the bond that breaks after a dash, or as atoms 1 and 2 of its SMILES, and one step's rate isn't a film's etch rate. The functionals' values are def2-TZVPD single points by PySCF 2.15.1, in SMD water unless another continuum is named, on B3LYP-D4's structures, which a learned potential proposed, and with B3LYP-D4's vibrations. Any CCSD(T) is Psi4 1.11's DLPNO, with MP2's correction to the basis limit and ωB97M-V's solvation. The separate reactants are the cluster alone, and the etchant with its waters, each at 1 mol/L but for water, which is pure. Every method's barrier is along the path whose top is the lowest found by ωB97M-V, though it may start from a minimum beside that path, and every method's highest free energy is on that same path, which needn't be the lowest by the other methods. These calculations missed their check against measurements. ωB97M-V's barriers are 13 kJ/mol (17%) off on average for molecules in water, and order 49 of 53 clearly different pairs rightly, but its differences are about as far off as the measured ones are large. Against films' etch rates it's 27 kJ/mol (30%) off for Si, Ge and their compounds, and 44 (54%) too low for metals' oxides. It orders only 24 of 35 clear pairs of films rightly, and wrongly makes nitride faster than silica in dilute HF, and Ge slower than Si in H₂O₂.", {"for": ["no further water molecules", "1 further water molecule"], "about": "The continuum alone hydrates a small ion too weakly, so with few waters the separate reactants lie too high, by tens of kJ/mol where there are none, and the levels above them are too low. The barrier can still be much higher, with so little water to carry a proton or hydrate the group that leaves."}], "members": [{"member": "no further water molecules", "ωB97M-V": 73.6, "PBE0-D3(BJ)": 83.4, "r²SCAN-D4": 76.0, "LC-ωPBE-D3(BJ)": 95.6, "CCSD(T)": 82.7, "ωB97M-V in C-PCM": 75.1}, {"member": "1 further water molecule", "ωB97M-V": 109.0, "PBE0-D3(BJ)": 115.1, "r²SCAN-D4": 101.7, "LC-ωPBE-D3(BJ)": 125.0, "CCSD(T)": 122.7, "ωB97M-V in C-PCM": 105.7}, {"member": "2 further water molecules", "ωB97M-V": 105.5, "PBE0-D3(BJ)": 115.6, "r²SCAN-D4": 104.2, "LC-ωPBE-D3(BJ)": 126.2, "CCSD(T)": 124.3, "ωB97M-V in C-PCM": 105.3}, {"member": "3 further water molecules", "ωB97M-V": 114.3, "PBE0-D3(BJ)": 123.4, "r²SCAN-D4": 115.2, "LC-ωPBE-D3(BJ)": 137.8, "CCSD(T)": 131.1, "ωB97M-V in C-PCM": 109.8}, {"member": "4 further water molecules", "ωB97M-V": 112.7, "PBE0-D3(BJ)": 115.4, "r²SCAN-D4": 105.2, "LC-ωPBE-D3(BJ)": 126.0, "CCSD(T)": 131.9, "ωB97M-V in C-PCM": 112.4}, {"member": "6 further water molecules", "ωB97M-V": 111.5, "PBE0-D3(BJ)": 118.3, "r²SCAN-D4": 119.6, "LC-ωPBE-D3(BJ)": 128.3, "ωB97M-V in C-PCM": 112.4}], "agreement": {"margin": 4.0, "all methods": {"on_each_member's_sign": {"agree": 6, "disagree": 0}, "on_each_pair's_order": {"agree": 7, "disagree": 1, "too_close_to_tell": 7}}, "PBE0-D3(BJ) against ωB97M-V": {"on_each_member's_sign": {"agree": 6, "disagree": 0}, "on_each_pair's_order": {"agree": 7, "disagree": 0, "too_close_to_tell": 8}, "mean_difference": 7.43, "mean_absolute_difference_as_percent_of_the_mean_size": 7.1, "mean_absolute_difference_in_changes_between_members_as_percent_of_their_mean_size": 22.1}, "r²SCAN-D4 against ωB97M-V": {"on_each_member's_sign": {"agree": 6, "disagree": 0}, "on_each_pair's_order": {"agree": 8, "disagree": 0, "too_close_to_tell": 7}, "mean_difference": -0.783, "mean_absolute_difference_as_percent_of_the_mean_size": 4.4, "mean_absolute_difference_in_changes_between_members_as_percent_of_their_mean_size": 48.0}, "LC-ωPBE-D3(BJ) against ωB97M-V": {"on_each_member's_sign": {"agree": 6, "disagree": 0}, "on_each_pair's_order": {"agree": 7, "disagree": 0, "too_close_to_tell": 8}, "mean_difference": 18.7, "mean_absolute_difference_as_percent_of_the_mean_size": 17.9, "mean_absolute_difference_in_changes_between_members_as_percent_of_their_mean_size": 32.0}, "ωB97M-V in C-PCM against ωB97M-V": {"on_each_member's_sign": {"agree": 6, "disagree": 0}, "on_each_pair's_order": {"agree": 9, "disagree": 0, "too_close_to_tell": 6}, "mean_difference": -0.983, "mean_absolute_difference_as_percent_of_the_mean_size": 1.7, "mean_absolute_difference_in_changes_between_members_as_percent_of_their_mean_size": 18.8}, "CCSD(T) against ωB97M-V": {"on_each_member's_sign": {"agree": 5, "disagree": 0}, "on_each_pair's_order": {"agree": 7, "disagree": 0, "too_close_to_tell": 3}, "mean_difference": 15.5, "mean_absolute_difference_as_percent_of_the_mean_size": 15.1, "mean_absolute_difference_in_changes_between_members_as_percent_of_their_mean_size": 28.6}}}]}